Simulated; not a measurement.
{"series": "added HCl, on bare amorphous Al₂O₃", "what_changes": "the coverage", "about": "These values are gathered from the members' own records, and the series may have further members that aren't given here. A pair of members is compared in the methods that have both. The methods disagree on it if two put it in opposite orders, each by more than any stated margin, and it's otherwise too close to tell if one is within that margin. Signs are counted likewise. A percentage is null where the mean size is within the margin. Agreement between methods doesn't show that they're right.", "quantities": [{"quantity": "the mean energy of HCl(g) → HCl(surface, split or whole), in eV", "methods_and_checks": ["r²SCAN+rVV10, on the lowest structures that a search on learned potentials and DFT's relaxations found. A mean or a change counts from the starting surface. RPBE, rev-vdW-DF2 and HSE06 are single points on the r²SCAN+rVV10 structures and lattice, and of those only rev-vdW-DF2 has dispersion. The cell keeps the untreated lattice, so a modified layer can be strained. Energies have no zero-point, thermal or spin–orbit terms, and none is a barrier. These values haven't been checked against measurements."], "members": [{"member": "0.9 per nm²", "note": "Back bonds broken in the cell: 1. Added atoms that lie beneath a neighbour, other than H on N, O or a halogen: 0. Still whole: 0 of the 1 HCl. New bonds among the surface's own atoms: 2 Al–O.", "r²SCAN+rVV10": -2.59, "RPBE": -2.06, "rev-vdW-DF2": -2.42, "HSE06": -2.33}, {"member": "2.7 per nm²", "note": "Back bonds broken in the cell: 1. Added atoms that lie beneath a neighbour, other than H on N, O or a halogen: 0. Still whole: 0 of the 3 HCl. New bonds among the surface's own atoms: 1 Al–O.", "r²SCAN+rVV10": -2.04, "RPBE": -1.48, "rev-vdW-DF2": -1.87, "HSE06": -1.79}, {"member": "5.4 per nm²", "note": "Back bonds broken in the cell: 12. Added atoms that lie beneath a neighbour, other than H on N, O or a halogen: 0. Atoms other than H, N, O, S and halogens that lie over 1.2 Å from the starting places that they best match: 4 Al (up to 4.8 Å; 2 lifted by over 1.5 Å, and at most 2.7). Still whole: 0 of the 6 HCl. New bonds among the surface's own atoms: 12 Al–O.", "r²SCAN+rVV10": -1.58, "RPBE": -1.08, "rev-vdW-DF2": -1.43, "HSE06": -1.38}, {"member": "7.2 per nm²", "note": "Back bonds broken in the cell: 12. Added atoms that lie beneath a neighbour, other than H on N, O or a halogen: 0. Atoms other than H, N, O, S and halogens that lie over 1.2 Å from the starting places that they best match: 4 Al (up to 4.8 Å; 2 lifted by over 1.5 Å, and at most 3.4). Still whole: 0 of the 8 HCl. New bonds among the surface's own atoms: 12 Al–O.", "r²SCAN+rVV10": -1.46, "RPBE": -0.89, "rev-vdW-DF2": -1.3, "HSE06": -1.22}, {"member": "9.9 per nm²", "note": "Back bonds broken in the cell: 15. Added atoms that lie beneath a neighbour, other than H on N, O or a halogen: 2. Atoms other than H, N, O, S and halogens that lie over 1.2 Å from the starting places that they best match: 4 Al (up to 5.4 Å; 3 lifted by over 1.5 Å, and at most 4.2). Still whole: 0 of the 11 HCl. New bonds among the surface's own atoms: 9 Al–O. Formed, and still on the surface: 1 H₂O (1 bonded to an atom of the surface).", "r²SCAN+rVV10": -1.21, "RPBE": -0.71, "rev-vdW-DF2": -1.08, "HSE06": -1.0}, {"member": "14.4 per nm²", "note": "Back bonds broken in the cell: 18. Added atoms that lie beneath a neighbour, other than H on N, O or a halogen: 3. Atoms other than H, N, O, S and halogens that lie over 1.2 Å from the starting places that they best match: 7 Al (up to 5.6 Å; 5 lifted by over 1.5 Å, and at most 5.4). Still whole: 1 of the 16 HCl. New bonds among the surface's own atoms: 7 Al–O. Formed, and still on the surface: 2 H₂O (2 bonded to an atom of the surface).", "r²SCAN+rVV10": -0.94, "RPBE": -0.44, "rev-vdW-DF2": -0.83, "HSE06": -0.71}], "agreement": {"margin": 0.03, "all methods": {"on_each_member's_sign": {"agree": 6, "disagree": 0}, "on_each_pair's_order": {"agree": 15, "disagree": 0}}, "RPBE against r²SCAN+rVV10": {"on_each_member's_sign": {"agree": 6, "disagree": 0}, "on_each_pair's_order": {"agree": 15, "disagree": 0}, "mean_difference": 0.527, "mean_absolute_difference_as_percent_of_the_mean_size": 32.2, "mean_absolute_difference_in_changes_between_members_as_percent_of_their_mean_size": 5.2}, "rev-vdW-DF2 against r²SCAN+rVV10": {"on_each_member's_sign": {"agree": 6, "disagree": 0}, "on_each_pair's_order": {"agree": 15, "disagree": 0}, "mean_difference": 0.148, "mean_absolute_difference_as_percent_of_the_mean_size": 9.1, "mean_absolute_difference_in_changes_between_members_as_percent_of_their_mean_size": 4.0}, "HSE06 against r²SCAN+rVV10": {"on_each_member's_sign": {"agree": 6, "disagree": 0}, "on_each_pair's_order": {"agree": 15, "disagree": 0}, "mean_difference": 0.232, "mean_absolute_difference_as_percent_of_the_mean_size": 14.2, "mean_absolute_difference_in_changes_between_members_as_percent_of_their_mean_size": 4.0}}}, {"quantity": "the rise of the vacuum level over the slab's inside, in eV", "methods_and_checks": ["r²SCAN+rVV10, on the lowest structures that a search on learned potentials and DFT's relaxations found. A mean or a change counts from the starting surface. RPBE, rev-vdW-DF2 and HSE06 are single points on the r²SCAN+rVV10 structures and lattice, and of those only rev-vdW-DF2 has dispersion. The cell keeps the untreated lattice, so a modified layer can be strained. Energies have no zero-point, thermal or spin–orbit terms, and none is a barrier. These values haven't been checked against measurements. A rebuilt layer's shift of levels depends on the structure that its search ended in, which all the methods share. In 76 such layers a second search moved it by a mean 22% (0.24 eV) in r²SCAN+rVV10, and by up to 2 eV, with a change of sign. It moved 78 plain overlayers' shifts by a mean 4%, and seven of those by 0.05 to 0.5 eV."], "members": [{"member": "0.9 per nm²", "r²SCAN+rVV10": 0.29, "RPBE": 0.3, "rev-vdW-DF2": 0.27, "HSE06": 0.3}, {"member": "2.7 per nm²", "r²SCAN+rVV10": 0.06, "RPBE": 0.09, "rev-vdW-DF2": 0.04, "HSE06": 0.07}, {"member": "5.4 per nm²", "r²SCAN+rVV10": 0.75, "RPBE": 0.8, "rev-vdW-DF2": 0.7, "HSE06": 0.79}, {"member": "7.2 per nm²", "r²SCAN+rVV10": 0.89, "RPBE": 0.94, "rev-vdW-DF2": 0.82, "HSE06": 0.93}, {"member": "9.9 per nm²", "r²SCAN+rVV10": 1.95, "RPBE": 2.0, "rev-vdW-DF2": 1.84, "HSE06": 2.02}, {"member": "14.4 per nm²", "r²SCAN+rVV10": 1.7, "RPBE": 1.72, "rev-vdW-DF2": 1.57, "HSE06": 1.76}], "agreement": {"margin": 0.03, "all methods": {"on_each_member's_sign": {"agree": 6, "disagree": 0}, "on_each_pair's_order": {"agree": 15, "disagree": 0}}, "RPBE against r²SCAN+rVV10": {"on_each_member's_sign": {"agree": 6, "disagree": 0}, "on_each_pair's_order": {"agree": 15, "disagree": 0}, "mean_difference": 0.035, "mean_absolute_difference_as_percent_of_the_mean_size": 3.7, "mean_absolute_difference_in_changes_between_members_as_percent_of_their_mean_size": 2.2}, "rev-vdW-DF2 against r²SCAN+rVV10": {"on_each_member's_sign": {"agree": 6, "disagree": 0}, "on_each_pair's_order": {"agree": 15, "disagree": 0}, "mean_difference": -0.0667, "mean_absolute_difference_as_percent_of_the_mean_size": 7.1, "mean_absolute_difference_in_changes_between_members_as_percent_of_their_mean_size": 6.1}, "HSE06 against r²SCAN+rVV10": {"on_each_member's_sign": {"agree": 6, "disagree": 0}, "on_each_pair's_order": {"agree": 15, "disagree": 0}, "mean_difference": 0.0383, "mean_absolute_difference_as_percent_of_the_mean_size": 4.1, "mean_absolute_difference_in_changes_between_members_as_percent_of_their_mean_size": 3.3}}}, {"quantity": "the mean energy of HCl(g) → HCl(surface, split or whole), with the RPA, in eV", "methods_and_checks": ["r²SCAN+rVV10, as for the other mean energy. The RPA is exact exchange and the random-phase approximation's correlation on PBEsol's orbitals, in the DFT code, as single points without spin on the r²SCAN+rVV10 structures, and rSE adds renormalised single excitations. The slabs have one shifted k-point, or 2×2 where that needed a large correction, and 10 Å or more of vacuum, and the response a cutoff of 200 eV, with the DFT code's own corrections for the mesh and that cutoff. A 2×2 mesh moved three such energies by at most 2%, and six with large corrections by 1 to 22% (about 0.02 eV at most). 400 eV moved three on Si(100) by about 1%. These values haven't been checked against measurements."], "members": [{"member": "0.9 per nm²", "r²SCAN+rVV10": -2.59, "RPA": -2.36, "RPA+rSE": -2.42}, {"member": "2.7 per nm²", "r²SCAN+rVV10": -2.04, "RPA": -1.83, "RPA+rSE": -1.86}, {"member": "5.4 per nm²", "r²SCAN+rVV10": -1.58, "RPA": -1.41, "RPA+rSE": -1.43}, {"member": "7.2 per nm²", "r²SCAN+rVV10": -1.46, "RPA": -1.27, "RPA+rSE": -1.31}, {"member": "9.9 per nm²", "r²SCAN+rVV10": -1.21, "RPA": -1.03, "RPA+rSE": -1.07}, {"member": "14.4 per nm²", "r²SCAN+rVV10": -0.94, "RPA": -0.75, "RPA+rSE": -0.82}], "agreement": {"margin": 0.03, "all methods": {"on_each_member's_sign": {"agree": 6, "disagree": 0}, "on_each_pair's_order": {"agree": 15, "disagree": 0}}, "RPA against r²SCAN+rVV10": {"on_each_member's_sign": {"agree": 6, "disagree": 0}, "on_each_pair's_order": {"agree": 15, "disagree": 0}, "mean_difference": 0.195, "mean_absolute_difference_as_percent_of_the_mean_size": 11.9, "mean_absolute_difference_in_changes_between_members_as_percent_of_their_mean_size": 3.6}, "RPA+rSE against r²SCAN+rVV10": {"on_each_member's_sign": {"agree": 6, "disagree": 0}, "on_each_pair's_order": {"agree": 15, "disagree": 0}, "mean_difference": 0.152, "mean_absolute_difference_as_percent_of_the_mean_size": 9.3, "mean_absolute_difference_in_changes_between_members_as_percent_of_their_mean_size": 3.6}}}, {"quantity": "the energy to take off AlCl₃(g), in eV", "methods_and_checks": ["r²SCAN+rVV10. Each value is one local removal from the lowest structure that a search found, with ligands from within 5 Å. What stays behind was only relaxed, so a value is an upper bound, and can jump by several eV between members with the atom that was within reach and how well its hole heals. All the methods share those structures, so their agreement doesn't make such a jump a trend in etching. None has been checked against a measurement. RPBE, rev-vdW-DF2 and HSE06 are single points on the r²SCAN+rVV10 structures and lattice, and of those only rev-vdW-DF2 has dispersion. The cell keeps the untreated lattice, so a modified layer can be strained. Energies have no zero-point, thermal or spin–orbit terms, and none is a barrier."], "members": [{"member": "2.7 per nm²", "note": "Bonds cut: 5 Al–O and 4 Al–Cl. It had none of its 3 ligands, and took 3 from other atoms. With the rest in its lowest known form it would be 5.19 eV in r²SCAN+rVV10.", "r²SCAN+rVV10": 7.29, "RPBE": 5.81, "rev-vdW-DF2": 6.9, "HSE06": 6.54}, {"member": "5.4 per nm²", "note": "Bonds cut: 2 Al–O and 2 Al–Cl. It had 2 of its 3 ligands, and took 1 from other atoms. With the rest in its lowest known form it would be 3.51 eV in r²SCAN+rVV10.", "r²SCAN+rVV10": 3.72, "RPBE": 2.0, "rev-vdW-DF2": 3.3, "HSE06": 2.93}, {"member": "7.2 per nm²", "note": "Bonds cut: 2 Al–O and 2 Al–Cl. It had 2 of its 3 ligands, and took 1 from other atoms.", "r²SCAN+rVV10": 2.87, "RPBE": 0.95, "rev-vdW-DF2": 2.45, "HSE06": 1.99}, {"member": "9.9 per nm²", "note": "Bonds cut: 1 Al–Cl. It had 3 of its 3 ligands already.", "r²SCAN+rVV10": 1.84, "RPBE": 0.47, "rev-vdW-DF2": 1.65, "HSE06": 1.1}, {"member": "14.4 per nm²", "note": "Bonds cut: 1 Al–O. It had 3 of its 3 ligands already. With the rest in its lowest known form it would be 1.52 eV in r²SCAN+rVV10.", "r²SCAN+rVV10": 1.79, "RPBE": 0.42, "rev-vdW-DF2": 1.59, "HSE06": 1.06}], "agreement": {"margin": 0.03, "all methods": {"on_each_member's_sign": {"agree": 5, "disagree": 0}, "on_each_pair's_order": {"agree": 10, "disagree": 0}}, "RPBE against r²SCAN+rVV10": {"on_each_member's_sign": {"agree": 5, "disagree": 0}, "on_each_pair's_order": {"agree": 10, "disagree": 0}, "mean_difference": -1.57, "mean_absolute_difference_as_percent_of_the_mean_size": 44.9, "mean_absolute_difference_in_changes_between_members_as_percent_of_their_mean_size": 11.3}, "rev-vdW-DF2 against r²SCAN+rVV10": {"on_each_member's_sign": {"agree": 5, "disagree": 0}, "on_each_pair's_order": {"agree": 10, "disagree": 0}, "mean_difference": -0.324, "mean_absolute_difference_as_percent_of_the_mean_size": 9.3, "mean_absolute_difference_in_changes_between_members_as_percent_of_their_mean_size": 5.3}, "HSE06 against r²SCAN+rVV10": {"on_each_member's_sign": {"agree": 5, "disagree": 0}, "on_each_pair's_order": {"agree": 10, "disagree": 0}, "mean_difference": -0.778, "mean_absolute_difference_as_percent_of_the_mean_size": 22.2, "mean_absolute_difference_in_changes_between_members_as_percent_of_their_mean_size": 2.7}}}, {"quantity": "the energy to take off H₂O(g), in eV", "methods_and_checks": ["r²SCAN+rVV10. Each value is one local removal from the lowest structure that a search found, with ligands from within 5 Å. What stays behind was only relaxed, so a value is an upper bound, and can jump by several eV between members with the atom that was within reach and how well its hole heals. All the methods share those structures, so their agreement doesn't make such a jump a trend in etching. None has been checked against a measurement. RPBE, rev-vdW-DF2 and HSE06 are single points on the r²SCAN+rVV10 structures and lattice, and of those only rev-vdW-DF2 has dispersion. The cell keeps the untreated lattice, so a modified layer can be strained. Energies have no zero-point, thermal or spin–orbit terms, and none is a barrier."], "members": [{"member": "2.7 per nm²", "note": "Bonds cut: 3 Al–O and 2 O–H. It had none of its 2 ligands, and took 2 from other atoms.", "r²SCAN+rVV10": 2.62, "RPBE": 1.4, "rev-vdW-DF2": 2.29, "HSE06": 2.22}, {"member": "5.4 per nm²", "note": "Bonds cut: 2 Al–O and 1 O–H. It had 1 of its 2 ligands, and took 1 from other atoms. With the rest in its lowest known form it would be 1.86 eV in r²SCAN+rVV10.", "r²SCAN+rVV10": 2.97, "RPBE": 1.93, "rev-vdW-DF2": 2.65, "HSE06": 2.58}, {"member": "7.2 per nm²", "note": "Bonds cut: 3 Al–O and 2 O–H. It had none of its 2 ligands, and took 2 from other atoms.", "r²SCAN+rVV10": 1.76, "RPBE": 1.3, "rev-vdW-DF2": 1.52, "HSE06": 1.65}, {"member": "9.9 per nm²", "note": "Bonds cut: 1 Al–O. It had 2 of its 2 ligands already.", "r²SCAN+rVV10": 1.58, "RPBE": 0.69, "rev-vdW-DF2": 1.41, "HSE06": 1.12}, {"member": "14.4 per nm²", "note": "Bonds cut: 2 Al–O and 1 O–H. It had 1 of its 2 ligands, and took 1 from other atoms. With the rest in its lowest known form it would be 1.14 eV in r²SCAN+rVV10.", "r²SCAN+rVV10": 1.65, "RPBE": 0.47, "rev-vdW-DF2": 1.52, "HSE06": 1.05}], "agreement": {"margin": 0.03, "all methods": {"on_each_member's_sign": {"agree": 5, "disagree": 0}, "on_each_pair's_order": {"agree": 8, "disagree": 1, "too_close_to_tell": 1}}, "RPBE against r²SCAN+rVV10": {"on_each_member's_sign": {"agree": 5, "disagree": 0}, "on_each_pair's_order": {"agree": 9, "disagree": 1}, "mean_difference": -0.958, "mean_absolute_difference_as_percent_of_the_mean_size": 45.3, "mean_absolute_difference_in_changes_between_members_as_percent_of_their_mean_size": 48.3}, "rev-vdW-DF2 against r²SCAN+rVV10": {"on_each_member's_sign": {"agree": 5, "disagree": 0}, "on_each_pair's_order": {"agree": 9, "disagree": 0, "too_close_to_tell": 1}, "mean_difference": -0.238, "mean_absolute_difference_as_percent_of_the_mean_size": 11.2, "mean_absolute_difference_in_changes_between_members_as_percent_of_their_mean_size": 14.7}, "HSE06 against r²SCAN+rVV10": {"on_each_member's_sign": {"agree": 5, "disagree": 0}, "on_each_pair's_order": {"agree": 9, "disagree": 1}, "mean_difference": -0.392, "mean_absolute_difference_as_percent_of_the_mean_size": 18.5, "mean_absolute_difference_in_changes_between_members_as_percent_of_their_mean_size": 28.0}}}]}